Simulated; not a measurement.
{"formula": "Lu3ScO6", "space_group": "R-3", "property": "infrared spectrum", "method": {"name": "r²SCAN, from the harmonic vibrations at Γ and the Born charges", "program": "dft", "known_error": "In our tests of r²SCAN on 200 measured infrared and Raman lines of 41 crystals, half of the frequencies were within 1.6% and nine in ten within 7%, soft ones worst, but no intensity was compared with a measurement."}, "notes": ["By symmetry, the optical modes are 9Ag + 9Eg, seen in Raman spectra alone; and 10Au + 10Eu, seen in infrared spectra alone.", "The lines are at their harmonic, transverse frequencies. Stability away from Γ wasn't calculated. Only some are described one by one, mostly the strongest. Intensities are areas, averaged over directions and for a mole of the formula as it's written. A relative one has the largest as 100, and is null where symmetry forbids the line. Brackets give the direction of the field that is absorbed. Only the main shares of the kinetic energy are given. A line with no motion named may still stretch bonds.", "The remaining notes are on the crystal's structure and ground state.", "The gap in r²SCAN is typically 20 to 30% too narrow, by our tests."], "structure": {"cell": {"a": 9.266, "c": 10.786}, "sites": [["Lu", "18f", 0.0411, 0.2666, 0.2063], ["Sc", "3a", 0, 0, 0], ["Sc", "3b", 0, 0, 0.5], ["O", "18f", 0.0258, 0.2112, 0.4024], ["O", "18f", 0.0279, 0.1865, 0.8771]], "relaxed_in": "r²SCAN", "starting_structure": "a guess, made by putting other elements into another crystal's structure, and relaxing or resizing it with learned potentials"}, "values": {"infrared_active_lines": 20, "strongest_line_cm-1": 344, "its_intensity_km_per_mol": 2624, "total_intensity_km_per_mol": 8233, "highest_polar_longitudinal_frequency_cm-1": 654, "lines": [{"frequency_cm-1": 86, "symmetry": "Eu (⊥ c)", "relative_intensity": 0, "raman_active": false, "kinetic_energy": "Lu 86%"}, {"frequency_cm-1": 261, "symmetry": "Eu (⊥ c)", "relative_intensity": 31, "raman_active": false, "kinetic_energy": "O 56%, Sc 26%, Lu 18%"}, {"frequency_cm-1": 271, "symmetry": "Au (∥ c)", "relative_intensity": 13, "raman_active": false, "kinetic_energy": "O 66%, Lu 22%"}, {"frequency_cm-1": 344, "symmetry": "Eu (⊥ c)", "relative_intensity": 100, "raman_active": false, "kinetic_energy": "O 56%, Sc 42%", "motion": "stretches Sc–O"}, {"frequency_cm-1": 357, "symmetry": "Au (∥ c)", "relative_intensity": 15, "raman_active": false, "kinetic_energy": "O 93%", "motion": "stretches Lu–O"}, {"frequency_cm-1": 372, "symmetry": "Au (∥ c)", "relative_intensity": 26, "raman_active": false, "kinetic_energy": "O 67%, Sc 31%", "motion": "stretches Lu–O"}, {"frequency_cm-1": 382, "symmetry": "Eu (⊥ c)", "relative_intensity": 11, "raman_active": false, "kinetic_energy": "O 88%", "motion": "stretches Lu–O"}, {"frequency_cm-1": 412, "symmetry": "Au (∥ c)", "relative_intensity": 32, "raman_active": false, "kinetic_energy": "O 88%", "motion": "stretches Sc–O and Lu–O"}, {"frequency_cm-1": 420, "symmetry": "Eu (⊥ c)", "relative_intensity": 42, "raman_active": false, "kinetic_energy": "O 81%, Sc 18%", "motion": "stretches Lu–O"}, {"frequency_cm-1": 659, "symmetry": "Ag", "relative_intensity": null, "raman_active": true, "kinetic_energy": "O 100%", "motion": "stretches Lu–O and Sc–O"}], "all_absorbing_lines_cm-1": [86, 98, 131, 144, 235, 261, 271, 276, 306, 344, 344, 357, 372, 382, 412, 420, 483, 498, 569, 593], "their_relative_intensities": [0, 0, 0, 0, 1, 31, 13, 4, 10, 4, 100, 15, 26, 11, 32, 42, 5, 8, 5, 5]}, "ground_state": {"method": "r²SCAN", "program": "dft", "energy_above_hull_meV_per_atom": 0, "magnetic_order": "none"}, "notes_on_the_results": {"notes": ["The Born charges, as means over directions and each element's atoms, are 3.56 for Lu, 3.82 for Sc and −2.42 for O."]}, "run_times": {"this_property": ["r²SCAN DFPT Γ-point phonons, permittivity and Born charges with their ground state (20 atoms, 54 k-points): 8.6 min on 16 vCPUs (AMD EPYC)."]}}